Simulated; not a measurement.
{"series": "Wet etching by HO₂⁻, as an oxidant, with 3 further water molecules: M–H with three M′H₃ groups", "what_changes": "the elements M and M′", "about": "These values are gathered from the members' own records, and the series may have further members that aren't given here. A pair of members is compared in the methods that have both. The methods disagree on it if two put it in opposite orders, each by more than any stated margin, and it's otherwise too close to tell if one is within that margin. Signs are counted likewise. A percentage is null where the mean size is within the margin. Agreement between methods doesn't show that they're right.", "quantities": [{"quantity": "the free-energy barrier at 25 °C, in kJ/mol, as the largest rise from the separate reactants, their complex or an intermediate", "methods_and_checks": ["Each cluster is a free molecule, whose name gives the bond that breaks after a dash, or as atoms 1 and 2 of its SMILES, and one step's rate isn't a film's etch rate. The functionals' values are def2-TZVPD single points by PySCF 2.15.1, in SMD water unless another continuum is named, on B3LYP-D4's structures, which a learned potential proposed, and with B3LYP-D4's vibrations. Any CCSD(T) is Psi4 1.11's DLPNO, with MP2's correction to the basis limit and ωB97M-V's solvation. The separate reactants are the cluster alone, and the etchant with its waters, each at 1 mol/L but for water, which is pure. Every method's barrier is along the path whose top is the lowest found by ωB97M-V, though it may start from a minimum beside that path, and every method's highest free energy is on that same path, which needn't be the lowest by the other methods. These calculations missed their check against measurements. ωB97M-V's barriers are 13 kJ/mol (17%) off on average for molecules in water, and order 49 of 53 clearly different pairs rightly, but its differences are about as far off as the measured ones are large. Against films' etch rates it's 27 kJ/mol (30%) off for Si, Ge and their compounds, and 44 (54%) too low for metals' oxides. It orders only 24 of 35 clear pairs of films rightly, and wrongly makes nitride faster than silica in dilute HF, and Ge slower than Si in H₂O₂.", "In our oxidations by peroxides, ωB97M-V is on average 14 kJ/mol (about 12% of the barrier) above CCSD(T) at 100 highest saddles whose O–O is over 1.7 Å, by up to 49, but on average level with it at 292 shorter ones. So a barrier with a long O–O is probably too high, and its choice between two mechanisms with unlike O–O lengths is unreliable.", "The products' complex is the lowest oxidised form that was found, which may lie further steps beyond the last saddle."], "members": [{"member": "Si(SiH₃)₃–H", "note": "Oxidation in several steps.", "ωB97M-V": 104.4, "PBE0-D3(BJ)": 89.0, "r²SCAN-D4": 57.5, "LC-ωPBE-D3(BJ)": 131.0, "CCSD(T)": 91.8, "ωB97M-V in C-PCM": 97.8}, {"member": "Si(GeH₃)₃–H", "note": "Oxidation in several steps.", "ωB97M-V": 107.5, "PBE0-D3(BJ)": 92.0, "r²SCAN-D4": 58.2, "LC-ωPBE-D3(BJ)": 136.2, "ωB97M-V in C-PCM": 99.2}, {"member": "Ge(SiH₃)₃–H", "note": "Oxidation in one step.", "ωB97M-V": 139.8, "PBE0-D3(BJ)": 114.1, "r²SCAN-D4": 77.7, "LC-ωPBE-D3(BJ)": 166.0, "ωB97M-V in C-PCM": 145.0}, {"member": "Ge(GeH₃)₃–H", "note": "Oxidation in one step.", "ωB97M-V": 141.0, "PBE0-D3(BJ)": 116.1, "r²SCAN-D4": 80.6, "LC-ωPBE-D3(BJ)": 166.3, "ωB97M-V in C-PCM": 148.2}], "agreement": {"margin": 4.0, "all methods": {"on_each_member's_sign": {"agree": 4, "disagree": 0}, "on_each_pair's_order": {"agree": 4, "disagree": 0, "too_close_to_tell": 2}}, "PBE0-D3(BJ) against ωB97M-V": {"on_each_member's_sign": {"agree": 4, "disagree": 0}, "on_each_pair's_order": {"agree": 4, "disagree": 0, "too_close_to_tell": 2}, "mean_difference": -20.4, "mean_absolute_difference_as_percent_of_the_mean_size": 16.5, "mean_absolute_difference_in_changes_between_members_as_percent_of_their_mean_size": 28.4}, "r²SCAN-D4 against ωB97M-V": {"on_each_member's_sign": {"agree": 4, "disagree": 0}, "on_each_pair's_order": {"agree": 4, "disagree": 0, "too_close_to_tell": 2}, "mean_difference": -54.7, "mean_absolute_difference_as_percent_of_the_mean_size": 44.4, "mean_absolute_difference_in_changes_between_members_as_percent_of_their_mean_size": 39.9}, "LC-ωPBE-D3(BJ) against ωB97M-V": {"on_each_member's_sign": {"agree": 4, "disagree": 0}, "on_each_pair's_order": {"agree": 4, "disagree": 0, "too_close_to_tell": 2}, "mean_difference": 26.7, "mean_absolute_difference_as_percent_of_the_mean_size": 21.7, "mean_absolute_difference_in_changes_between_members_as_percent_of_their_mean_size": 7.5}, "ωB97M-V in C-PCM against ωB97M-V": {"on_each_member's_sign": {"agree": 4, "disagree": 0}, "on_each_pair's_order": {"agree": 4, "disagree": 0, "too_close_to_tell": 2}, "mean_difference": -0.625, "mean_absolute_difference_as_percent_of_the_mean_size": 5.5, "mean_absolute_difference_in_changes_between_members_as_percent_of_their_mean_size": 41.0}}}, {"quantity": "the path's highest free energy above the separate reactants at 25 °C, in kJ/mol", "methods_and_checks": ["Each cluster is a free molecule, whose name gives the bond that breaks after a dash, or as atoms 1 and 2 of its SMILES, and one step's rate isn't a film's etch rate. The functionals' values are def2-TZVPD single points by PySCF 2.15.1, in SMD water unless another continuum is named, on B3LYP-D4's structures, which a learned potential proposed, and with B3LYP-D4's vibrations. Any CCSD(T) is Psi4 1.11's DLPNO, with MP2's correction to the basis limit and ωB97M-V's solvation. The separate reactants are the cluster alone, and the etchant with its waters, each at 1 mol/L but for water, which is pure. Every method's barrier is along the path whose top is the lowest found by ωB97M-V, though it may start from a minimum beside that path, and every method's highest free energy is on that same path, which needn't be the lowest by the other methods. These calculations missed their check against measurements. ωB97M-V's barriers are 13 kJ/mol (17%) off on average for molecules in water, and order 49 of 53 clearly different pairs rightly, but its differences are about as far off as the measured ones are large. Against films' etch rates it's 27 kJ/mol (30%) off for Si, Ge and their compounds, and 44 (54%) too low for metals' oxides. It orders only 24 of 35 clear pairs of films rightly, and wrongly makes nitride faster than silica in dilute HF, and Ge slower than Si in H₂O₂.", "In our oxidations by peroxides, ωB97M-V is on average 14 kJ/mol (about 12% of the barrier) above CCSD(T) at 100 highest saddles whose O–O is over 1.7 Å, by up to 49, but on average level with it at 292 shorter ones. So a barrier with a long O–O is probably too high, and its choice between two mechanisms with unlike O–O lengths is unreliable.", "The products' complex is the lowest oxidised form that was found, which may lie further steps beyond the last saddle."], "members": [{"member": "Si(SiH₃)₃–H", "ωB97M-V": 104.4, "PBE0-D3(BJ)": 89.0, "r²SCAN-D4": 57.5, "LC-ωPBE-D3(BJ)": 131.0, "CCSD(T)": 91.8, "ωB97M-V in C-PCM": 97.8}, {"member": "Si(GeH₃)₃–H", "ωB97M-V": 107.5, "PBE0-D3(BJ)": 92.0, "r²SCAN-D4": 58.2, "LC-ωPBE-D3(BJ)": 136.2, "ωB97M-V in C-PCM": 99.2}, {"member": "Ge(SiH₃)₃–H", "ωB97M-V": 139.8, "PBE0-D3(BJ)": 114.1, "r²SCAN-D4": 77.7, "LC-ωPBE-D3(BJ)": 166.0, "ωB97M-V in C-PCM": 145.0}, {"member": "Ge(GeH₃)₃–H", "ωB97M-V": 141.0, "PBE0-D3(BJ)": 116.1, "r²SCAN-D4": 80.6, "LC-ωPBE-D3(BJ)": 166.3, "ωB97M-V in C-PCM": 148.2}], "agreement": {"margin": 4.0, "all methods": {"on_each_member's_sign": {"agree": 4, "disagree": 0}, "on_each_pair's_order": {"agree": 4, "disagree": 0, "too_close_to_tell": 2}}, "PBE0-D3(BJ) against ωB97M-V": {"on_each_member's_sign": {"agree": 4, "disagree": 0}, "on_each_pair's_order": {"agree": 4, "disagree": 0, "too_close_to_tell": 2}, "mean_difference": -20.4, "mean_absolute_difference_as_percent_of_the_mean_size": 16.5, "mean_absolute_difference_in_changes_between_members_as_percent_of_their_mean_size": 28.4}, "r²SCAN-D4 against ωB97M-V": {"on_each_member's_sign": {"agree": 4, "disagree": 0}, "on_each_pair's_order": {"agree": 4, "disagree": 0, "too_close_to_tell": 2}, "mean_difference": -54.7, "mean_absolute_difference_as_percent_of_the_mean_size": 44.4, "mean_absolute_difference_in_changes_between_members_as_percent_of_their_mean_size": 39.9}, "LC-ωPBE-D3(BJ) against ωB97M-V": {"on_each_member's_sign": {"agree": 4, "disagree": 0}, "on_each_pair's_order": {"agree": 4, "disagree": 0, "too_close_to_tell": 2}, "mean_difference": 26.7, "mean_absolute_difference_as_percent_of_the_mean_size": 21.7, "mean_absolute_difference_in_changes_between_members_as_percent_of_their_mean_size": 7.5}, "ωB97M-V in C-PCM against ωB97M-V": {"on_each_member's_sign": {"agree": 4, "disagree": 0}, "on_each_pair's_order": {"agree": 4, "disagree": 0, "too_close_to_tell": 2}, "mean_difference": -0.625, "mean_absolute_difference_as_percent_of_the_mean_size": 5.5, "mean_absolute_difference_in_changes_between_members_as_percent_of_their_mean_size": 41.0}}}]}